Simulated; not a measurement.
{"property": "nucleation of a metal on a surface: a small cluster, flat against heaped", "metal": "Rh", "atoms": 5, "substrate": "bare monoclinic ZrO₂(-111)", "series": ["Rh clusters on bare monoclinic ZrO₂(-111), by the number of atoms", "Clusters of 5 atoms on bare monoclinic ZrO₂(-111), by the metal", "Clusters of 5 Rh atoms, by the substrate"], "slab": "The slab was cut from the bulk crystal, with 3 trilayers, of which the lowest is held. Its back is bare and relaxed. Its cell has 108 atoms.", "method": "Plane-wave PAW DFT, with a dipole correction, a 2×2 k-mesh and 0.03 eV of Gaussian smearing, from which the energies are extrapolated to none. r²SCAN+rVV10 (cutoff 570 eV) chose the structures. PBEsol (510 eV) and rev-vdW-DF2 (510 eV) relaxed those again wherever they give a value, with no wider search. All are on r²SCAN+rVV10's lattice. In the DFT code each final energy had a search for lower electronic states with collinear spins, which doesn't try every magnetic order. There is no spin–orbit, zero-point or thermal term, and no vibrations were calculated. The free atom is in each method's lowest state, which needn't be the real atom's.", "search": "The learned potentials PET-MAD-S v1.6.0 and PET-OMat-S v1.0.0 (with D3) and a third one relaxed 470 random, grown and altered starts, and any that split or came within 4.3 Å of its periodic image was dropped. r²SCAN+rVV10 at 450 eV on a 1×1 k-mesh shifted off Γ began to relax 24 of their low structures, and went on with 8, of which 4 had the full settings. A potential also chose some of the relaxations' steps, but every structure here ends on DFT's own forces (at most 0.06 eV/Å, or 0.08 in the other relaxed methods).", "definitions": "A cluster is heaped if an atom sits on top of others, or stands over 1.2 Å above one and clearly further from the slab, so an upright one counts. Any other is called flat, and can be tilted, puckered or even three-dimensional. Either may be a saddle. One under which a bond of the slab has parted counts apart, as reacted. Reactions, alloying and defects weren't searched for. But for their difference, the energies are of the lower of flat and heaped, and a positive binding is a gain.", "known_errors": "This method missed our own marks against measurements. In r²SCAN+rVV10, dimers' binding on metals had a median error of 47% (0.09 eV; always guessing the measured median gives 34%), too strong in 6 of 14, with the right sign in 10 of 11 changes over 0.1 eV. Lone atoms' binding, nearly all on metals, had a median error of 26% (0.53 eV; always guessing the measured median gives 15%), too strong in 21 of 26, with the right sign in 48 of 62 changes over 0.1 eV. Whether the flat cluster of six is the lower gave the observed wetting in 50 of 59 pairs, and wrongly said 'wets' in 9 and 'does not wet' in 0, while guessing that metals alone are wetted gets 50. No nitride, silica or passivated face was among these. A search of twice the effort from another seed, on 25 random pairs of this sort, ended over 0.1 eV lower for 8 of 129 structures and as much higher for 1 (by at most 1.2 eV, or 11% of that one's binding against free atoms). It found 6 forms that the first hadn't, and missed 3. With a denser mesh (and a metal one layer thicker) or a wider sheet, the binding per atom of 12 clusters of four against free atoms moved by at most 0.09 eV (2%). Heaped less flat moved by at most 0.11 eV (10% of its mean size), but for one case whose new search missed the lowest heap, by 2.0 eV.", "doubts": ["Some of these results are doubtful; see the notes after them."], "energies_eV": {"heaped less flat, for the whole cluster (positive if flat is lower)": {"r²SCAN+rVV10": -1.08, "PBEsol": -1.56, "rev-vdW-DF2": -1.62}, "binding per atom, against lone adatoms": {"r²SCAN+rVV10": 1.17, "PBEsol": 1.36, "rev-vdW-DF2": 1.27}, "binding of the last atom, against a lone adatom": {"r²SCAN+rVV10": 1.79, "PBEsol": 1.96, "rev-vdW-DF2": 1.86}, "energy per atom over the bulk metal": {"r²SCAN+rVV10": 1.91, "PBEsol": 2.03, "rev-vdW-DF2": 1.91}, "binding per atom, against free atoms": {"r²SCAN+rVV10": 3.88, "PBEsol": 4.65, "rev-vdW-DF2": 4.21}, "binding against two clusters, of 3 and 2 atoms": {"r²SCAN+rVV10": 2.16, "PBEsol": 2.55, "rev-vdW-DF2": 2.51}}, "agreement_on_the_sign": {"heaped less flat, for the whole cluster (positive if flat is lower)": "all 3 methods agree", "binding per atom, against lone adatoms": "all 3 methods agree"}, "structures_in_r²SCAN+rVV10": {"surface_cell_ang": [[11.97, 0.0], [-4.98, 11.11]], "flat": {"shape": "planar", "raised_atoms": 0, "distances_between_neighbours_ang": [2.47, 2.47, 2.5, 2.55, 2.55, 2.56, 2.63], "each_atom's_nearest_in_the_slab_ang": ["O 2.06", "O 2.10", "O 2.08", "O 2.24", "O 2.06"], "heights_over_the_clean_slab's_highest_atom_but_H_ang": [1.16, 1.3, 1.24, 0.9, 1.14], "largest_move_of_a_slab_atom_but_H_ang": 0.64, "bader_charge_e": 0.15, "atoms'_Hirshfeld_moments_muB": [1.5, 1.4, 1.4, 1.3, 1.1], "moment_of_the_cell_muB": 7.0, "highest_filled_and_lowest_empty_level_on_the_mesh_from_the_vacuum_eV": [-4.93, -4.3], "binding_within_the_cluster_lifted_off_and_frozen_eV": 11.35, "binding_of_that_frozen_cluster_to_the_slab_eV": 6.95, "distance_to_its_periodic_image_ang": 7.6, "atoms_from_its_middle_ang": ["Rh -0.59 -1.68 0.01", "Rh -2.67 -0.36 0.15", "Rh 1.67 -0.62 0.09", "Rh -0.38 0.85 -0.25", "Rh 1.97 1.82 -0.01"], "nearest_slab_atoms_ang": ["O -0.99 -3.37 -1.10", "O 2.52 3.19 -1.45", "O 2.68 -0.98 -1.70", "O -3.86 -0.82 -1.51", "O -0.67 1.39 -2.41", "Zr 3.70 1.06 -1.97", "Zr 0.51 -0.45 -2.47", "Zr -2.66 0.83 -2.32", "O -1.51 -1.05 -2.67", "O -0.48 3.80 -1.11", "Zr -2.67 -2.62 -2.10", "Zr 0.67 3.05 -2.55", "O 1.79 1.15 -3.21"]}, "heaped": {"shape": "three-dimensional", "raised_atoms": 1, "distances_between_neighbours_ang": [2.44, 2.46, 2.46, 2.49, 2.5, 2.52, 2.6, 2.62], "each_atom's_nearest_in_the_slab_ang": ["O 2.14", "O 2.19", "O 2.02", "Zr 4.26", "O 2.22, O 2.32"], "heights_over_the_clean_slab's_highest_atom_but_H_ang": [1.06, 1.25, 1.18, 2.78, 0.82], "largest_move_of_a_slab_atom_but_H_ang": 0.63, "bader_charge_e": 0.15, "atoms'_Hirshfeld_moments_muB": [0.9, 0.8, 0.9, 0.8, 1.4], "moment_of_the_cell_muB": 5.0, "highest_filled_and_lowest_empty_level_on_the_mesh_from_the_vacuum_eV": [-4.52, -4.0], "binding_within_the_cluster_lifted_off_and_frozen_eV": 12.6, "binding_of_that_frozen_cluster_to_the_slab_eV": 6.78, "distance_to_its_periodic_image_ang": 8.3, "atoms_from_its_middle_ang": ["Rh 1.85 -0.09 -0.35", "Rh -1.85 -0.11 -0.16", "Rh -0.03 -1.73 -0.24", "Rh 0.06 0.22 1.36", "Rh -0.04 1.71 -0.60"], "nearest_slab_atoms_ang": ["O -0.49 -3.34 -1.38", "O 3.16 -0.76 -1.91", "O -3.28 -0.64 -1.73", "O 0.03 3.78 -1.39", "O -0.14 1.56 -2.91", "Zr 0.98 -0.32 -2.77", "Zr -2.11 0.99 -2.60", "O -0.99 -0.90 -2.94", "Zr 1.26 3.15 -2.93", "Zr -2.13 -2.48 -2.34", "O -2.69 3.07 -1.98", "Zr 4.18 1.20 -2.28"]}}, "lone_adatom": {"binding_against_the_free_atom_eV": {"r²SCAN+rVV10": 2.71, "PBEsol": 3.29, "rev-vdW-DF2": 2.93}, "in_r²SCAN+rVV10": {"each_atom's_nearest_in_the_slab_ang": ["O 2.12, O 2.18"], "heights_over_the_clean_slab's_highest_atom_but_H_ang": [0.45], "largest_move_of_a_slab_atom_but_H_ang": 0.53, "bader_charge_e": 0.09, "atoms'_Hirshfeld_moments_muB": [0.9], "moment_of_the_cell_muB": 1.0, "highest_filled_and_lowest_empty_level_on_the_mesh_from_the_vacuum_eV": [-4.98, -3.17]}}, "free_atom's_unpaired_electrons": {"r²SCAN+rVV10": 3.0, "PBEsol": 3.0, "rev-vdW-DF2": 3.0, "HSE06+D3(BJ)": 3.0}, "bulk_metal_cohesive_energy_eV": {"r²SCAN+rVV10": 5.79, "PBEsol": 6.67, "rev-vdW-DF2": 6.11}, "clean_slab_in_r²SCAN+rVV10": {"band_edges_from_the_vacuum_on_a_2x2_mesh_through_Gamma_eV": [-6.85, -2.73]}, "other_runs": "Those of the lone adatom, the clean slab and the other references are in this pair's record of two atoms, and each smaller cluster's in its own.", "notes_on_the_results": {"doubts": ["With 1 Rh a reacted structure lies lower in r²SCAN+rVV10, so the intact ones that the energies use are only metastable."]}, "run_times": ["relaxations with a learned potential, and not DFT, 5 runs (113 atoms): 2 to 23 s each on one shared H100.", "search for a cluster's structures on the learned potential PET-MAD-S v1.6.0 (113 atoms): 961 s on 8 vCPUs (AMD EPYC).", "search for a cluster's structures on the learned potential PET-OMat-S v1.0.0 (113 atoms): 678 s on 8 vCPUs (AMD EPYC).", "r²SCAN+rVV10 points of a first look at a cluster, in the DFT code, 14 runs (113 atoms): 223 to 777 s each on 8 vCPUs (AMD EPYC, AMD EPYC 9755, Intel Xeon).", "r²SCAN+rVV10 points of a first look at a cluster (first steps chosen on PET-MAD-S v1.6.0, corrected to them), in the DFT code, 5 runs (113 atoms): 343 to 949 s each on 8 vCPUs (AMD EPYC, AMD EPYC 9755).", "r²SCAN+rVV10 points of a first look at a cluster (first steps chosen on PET-OMat-S v1.0.0, corrected to them), in the DFT code, 5 runs (113 atoms): 385 to 578 s each on 8 vCPUs (AMD EPYC, AMD EPYC 9755, Intel Xeon).", "r²SCAN+rVV10 points that relax a cluster, in the DFT code, 6 runs (113 atoms): 258 to 1,020 s each on 8 vCPUs (AMD EPYC, AMD EPYC 9755).", "r²SCAN+rVV10 points that relax a cluster (first steps chosen on PET-MAD-S v1.6.0, corrected to them), in the DFT code (113 atoms): 253 s on 8 vCPUs (AMD EPYC 9755).", "r²SCAN+rVV10 points that relax a cluster (first steps chosen on PET-OMat-S v1.0.0, corrected to them), in the DFT code (113 atoms): 498 s on 8 vCPUs (AMD EPYC 9755).", "r²SCAN+rVV10 points that relax a cluster, with the search for lower states, in the DFT code, 4 runs (113 atoms): 2,115 to 7,310 s each on 16 vCPUs (AMD EPYC, Intel Xeon).", "r²SCAN+rVV10 points that relax a cluster, with the search for lower states (first steps chosen on PET-MAD-S v1.6.0, corrected to them), in the DFT code (113 atoms): 9,893 s on 16 vCPUs (Intel Xeon).", "PBEsol points that relax a cluster, with the search for lower states, in the DFT code, 2 runs (113 atoms): 1,676 to 4,339 s each on 16 vCPUs (Intel Xeon).", "rev-vdW-DF2 points that relax a cluster, with the search for lower states, in the DFT code, 2 runs (113 atoms): 922 to 1,230 s each on 16 vCPUs (Intel Xeon).", "r²SCAN+rVV10 single points of a cluster lifted off its slab, with the search for lower states, in the DFT code, 2 runs (5 atoms): 1,278 to 1,397 s each on 8 vCPUs (Intel Xeon)."]}